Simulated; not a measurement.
{"material": "P6₃/mmc Ti(10-10) on P-3m1 CaZn₂As₂(10-11)", "family": "metals on semiconductors and insulators", "design": {"substrate": "CaZn2As2", "film": "Ti", "fit": 1}, "method": "One abrupt interface between two stoichiometric slabs in vacuum, at 0 K, with the film strained to the substrate. Indices are on the axes of each space group's standard setting. Each crystal was relaxed beforehand in r²SCAN+rVV10 in VASP. The learned potential PET-MAD ranked its faces and endings, and with D3 chose the arrangement, and but for magnetic metals and some other magnets set the film's thinning and inner displacements and each slab's far face, which DFT holds as they are. r²SCAN+rVV10 in our DFT code (PAW, 480 eV, dipole correction) relaxed up to 6 Å on each side of the interface, and the same atoms of each slab alone, for up to three pairs of endings. The values are those of the pair with the highest work of separation less the cost of its two cuts, which is the potential's less what the bare slabs gain in DFT. Band edges are those of the unstrained bulk crystals in HSE06, plus any spin–orbit shift from r²SCAN in VASP, lined up by the atoms' potentials in each slab's middle, and followed to the interface along any field there.", "check_against_measurements": {"summary": "The barriers were compared with published measurements on 249 pairs, whatever face was measured and with a pair's two barriers related by its measured gap, and were 0.45 eV off for electrons and 0.53 for holes (root mean square), with the largest misses on wide gaps. Their differences between two substrates under one metal beat predicting none, though for electrons only narrowly without the gaps of over 5 eV, but those between two metals on one substrate didn't: they were 0.44 eV off against 0.38, though 70% of those measured at 0.2 eV or more had the right sign. The works were compared with those of 62 pairs, mostly from liquid drops on ceramics or glass and then raised by 28% (the median by which the solid metals' calculated surface energies exceed their liquids' measured surface tensions), and were 0.76 J/m² too high on average, most of all on nitrides, SiC and diamond, and their differences were worse than predicting none (1.04 against 0.54 J/m²). The dipole is unchecked. Where two metals' barriers were calculated to differ by 0.65 eV or more, the measured difference was typically a third of that, so a ranking of metals is the calculation's, and may not hold in real contacts. The 25 electron barriers that were calculated at 0.6 eV or less, with 1.5 eV or more for holes, were 0.5 eV too low on average. About a fifth of the library was added after this comparison: most of its magnets, ordered alloys and semimetals, every crystal of over 24 atoms, and those with Pr, Nd or a noble gas. Eleven electron barriers with those metals, seven of them Cr's, were then 0.77 eV off, or 0.43 without Cr on BN, which was 2.2 eV too low. Three more were stopped unfinished.", "properties": {"electron barrier": {"bar": "missed, with an error in a change of substrate of 0.63 eV, against a bar of 0.40 and 1.31 for predicting no change", "least_change_taken_as_resolved": "0.65 eV"}, "hole barrier": {"bar": "missed, with an error in a change of substrate of 0.80 eV, against a bar of 0.40 and 1.71 for predicting no change", "least_change_taken_as_resolved": "0.8 eV"}}, "failed": {"a barrier's change between two metals on one substrate": "an error of 0.44 eV, against a bar of 0.40 and 0.38 for predicting no change", "work of separation": "an error in a change of 1.04 J/m², against a bar of 0.45 and 0.54 for predicting no change"}}, "known_limit": "Against measurements of liquid metals on crystals with a gap, this method's works of separation did worse than predicting no change. They are those of ideal, clean faces, and can be many times the measured ones, above all on diamond, SiC and nitrides.", "warnings": ["Nothing tests how far the two crystals would react in time, or whether this interface could be grown. Other faces, endings or oxygen contents can give very different values."], "caution": "Some of these results are doubtful; see the notes after them.", "substrate": {"formula": "CaZn2As2", "space_group": "P-3m1", "lattice_lengths_A": [4.134, 4.134, 6.963], "face": "(10-11)", "cells_in_the_ending": 1, "outer_planes_before_relaxing": "Zn, CaAs at 0.8 Å, As at 1.2 Å, Zn at 1.9 Å", "on_the_relaxed_bare_face": "each element's outermost atom lies at a depth of 0.0 Å for Zn, 0.1 Å for As and 0.4 Å for Ca", "hse06_gap_eV": 1.21, "r2scan_rvv10_gap_without_spin_orbit_coupling_eV": 0.89, "spin_orbit_coupling_included": true, "bare_ionisation_energy_eV": 4.0, "bare_electron_affinity_eV": 2.78}, "film": {"formula": "Ti", "space_group": "P6_3/mmc", "lattice_lengths_A": [2.93, 2.93, 4.638], "face": "(10-10)", "cells_in_the_ending": 1, "outer_planes_before_relaxing": "Ti, Ti at 0.8 Å, Ti at 2.5 Å", "note": "The lattice lengths are the unstrained crystal's, and the bare levels the strained film's.", "bare_work_function_eV": 4.05}, "fit": "7 cells of Ti(10-10) on 3 of CaZn₂As₂(10-11), with [1-21-1] along [1-10-1], in 97.1 Å² and 175 atoms; the film is strained by +4.0% and −1.8% in the plane and −0.4% along its normal", "values": {"electron_barrier_eV": 0.73, "hole_barrier_eV": 0.48, "work_of_separation_J_per_m2": 2.16, "shortest_distance_across_A": 2.48, "interface_dipole_eV": 0.54}, "standard_errors": {}, "definitions": {"electron_barrier_eV": "The substrate's conduction edge less the Fermi level.", "hole_barrier_eV": "The Fermi level less the substrate's valence edge.", "work_of_separation_J_per_m2": "The energy to part the interface into two relaxed slabs, with the film still strained.", "shortest_distance_across_A": "The shortest distance between an atom of the substrate and one of the film.", "interface_dipole_eV": "How far joining raises the film's levels against the substrate's, from where a common vacuum level puts them."}, "search": ["the learned potential PET-MAD, with D3's dispersion, relaxed 32 placings, and has a work of separation of 2.39 J/m² for this one", "CaZn₂As₂ ends, before relaxing and in one cell of its face, in Zn, CaAs at 0.8 Å, As at 1.2 Å, Zn at 1.9 Å", "Ti ends, before relaxing and in one cell of its face, in Ti, Ti at 0.8 Å, Ti at 2.5 Å"], "other_endings": [], "bonding": "shortest distance across 2.48 Å (Ti–Zn, the film's atom first); contacts within 1.17 times their covalent radii and 0.7 Å of both atoms' shortest: Ti–Zn 15.4 per nm² at 2.48–3.17 Å, Ti–As 16.5 per nm² at 2.56–3.19 Å, Ti–Ca 4.1 per nm² at 3.15–3.39 Å", "structure": {"cell_A": [[-6.2, -7.829, 0.0], [6.2, -7.829, 0.0], [0.0, 0.0, 46.08]], "symbols": "Zn As Ca As Zn Zn As Ca As Zn Zn As Ca As Zn Zn As Ca As Zn Zn As Ca As Zn Zn As Ca As Zn Zn As Ca As Zn Zn As Ca As Zn Zn As Ca As Zn Zn As Ca As Zn Zn As Ca As Zn Zn As Ca As Zn Zn As Ca As Zn Zn As Ca As Zn Zn As Ca As Zn Zn As Ca As Zn Zn As Ca As Zn Zn As Ca As Zn Zn As Ca As Zn Zn As Ca As Zn Zn As Ca As Zn Ti Ti Ti Ti Ti Ti Ti Ti Ti Ti Ti Ti Ti Ti Ti Ti Ti Ti Ti Ti Ti Ti Ti Ti Ti Ti Ti Ti Ti Ti Ti Ti Ti Ti Ti Ti Ti Ti Ti Ti Ti Ti Ti Ti Ti Ti Ti Ti Ti Ti Ti Ti Ti Ti Ti Ti Ti Ti Ti Ti Ti Ti Ti Ti Ti Ti Ti Ti Ti Ti", "substrate_atoms": 105, "positions_from_the_learned_potential_A": [[-2.07, -5.39, 6.73], [-0.0, -4.12, 6.85], [4.12, -9.84, 7.18], [-2.08, -7.73, 7.3], [-0.01, -6.6, 8.2], [0.0, -3.77, 9.36], [4.13, -10.34, 10.08], [-0.0, -0.36, 10.32], [-0.0, -6.04, 10.61], [-2.07, -4.8, 11.27], [4.13, -9.93, 12.56], [0.0, -0.87, 13.27], [0.0, -6.55, 13.51], [-2.07, -4.4, 13.75], [0.0, -3.17, 14.45], [-0.0, -0.46, 15.75], [0.0, -7.06, 16.46], [-2.07, -4.91, 16.69], [-0.0, -2.76, 16.93], [4.13, -9.36, 17.64], [-0.0, -6.65, 18.93], [-2.07, -5.42, 19.64], [0.0, -3.27, 19.88], [4.13, -8.95, 20.11], [-2.07, -7.72, 20.82], [-2.07, -5.02, 22.11], [-0.03, -3.81, 22.81], [4.15, -9.49, 23.1], [-2.09, -7.33, 23.2], [-0.15, -6.18, 24.36], [-0.14, -3.79, 25.26], [4.32, -10.12, 26.47], [-2.34, -8.13, 25.83], [1.15, -6.05, 27.89], [-1.09, -5.66, 26.79], [2.06, -5.39, 6.73], [-2.07, -11.95, 6.85], [-4.14, -9.84, 7.18], [2.06, -7.73, 7.3], [4.13, -6.6, 8.2], [-2.07, -11.6, 9.36], [-4.14, -10.34, 10.08], [-2.07, -8.19, 10.32], [4.13, -6.04, 10.61], [2.07, -4.8, 11.27], [-4.13, -9.93, 12.56], [-2.07, -8.7, 13.27], [4.13, -6.55, 13.51], [2.07, -4.4, 13.75], [-2.07, -11.0, 14.45], [-2.07, -8.29, 15.75], [4.13, -7.06, 16.46], [2.07, -4.91, 16.69], [-2.07, -10.59, 16.93], [-4.13, -9.36, 17.64], [4.13, -6.65, 18.93], [2.07, -5.42, 19.64], [-2.07, -11.1, 19.88], [-4.13, -8.95, 20.11], [2.07, -7.72, 20.82], [2.07, -5.02, 22.11], [-2.05, -11.61, 22.76], [-4.19, -9.55, 23.0], [2.04, -7.23, 23.37], [4.21, -6.12, 23.93], [-1.95, -11.2, 25.14], [1.9, -2.47, 26.0], [2.44, -7.9, 26.2], [-1.47, -13.41, 26.37], [2.94, -4.23, 27.43], [-0.0, -13.22, 6.73], [2.06, -11.95, 6.85], [-0.01, -9.84, 7.18], [-0.01, -15.56, 7.3], [-4.14, -6.6, 8.2], [2.07, -11.6, 9.36], [-0.0, -10.34, 10.08], [2.06, -8.19, 10.32], [-4.14, -6.04, 10.61], [0.0, -12.63, 11.27], [-0.0, -9.93, 12.56], [2.07, -8.7, 13.27], [-4.13, -6.55, 13.51], [-0.0, -12.23, 13.75], [2.07, -11.0, 14.45], [2.07, -8.29, 15.75], [-4.13, -7.06, 16.46], [0.0, -12.74, 16.69], [2.07, -10.59, 16.93], [0.0, -9.36, 17.64], [-4.13, -6.65, 18.93], [0.0, -13.25, 19.64], [2.07, -11.1, 19.88], [-0.0, -8.95, 20.11], [0.0, -15.55, 20.82], [-0.0, -12.85, 22.11], [2.08, -11.63, 22.97], [0.04, -9.43, 23.0], [0.04, -15.2, 23.3], [-4.13, -6.11, 23.97], [2.06, -11.17, 25.56], [0.1, -9.6, 25.89], [-6.02, -7.94, 26.3], [-3.87, -5.71, 26.5], [-0.88, -11.04, 27.5], [2.07, -4.52, 39.35], [1.63, -7.32, 38.55], [0.74, -5.08, 37.0], [0.3, -7.87, 36.17], [2.08, -4.53, 34.49], [1.63, -7.32, 33.63], [0.65, -5.08, 32.03], [0.14, -7.97, 31.21], [1.97, -4.61, 29.82], [1.92, -7.83, 29.54], [-5.9, -7.88, 39.35], [-0.14, -2.84, 38.55], [5.17, -8.44, 37.0], [-1.47, -3.4, 36.17], [-5.89, -7.88, 34.49], [-0.14, -2.85, 33.63], [5.1, -8.47, 31.84], [-1.42, -3.43, 30.79], [-5.76, -7.74, 29.64], [0.07, -3.41, 28.06], [-1.47, -11.24, 39.35], [4.29, -6.2, 38.55], [-2.8, -11.79, 37.0], [2.96, -6.76, 36.17], [-1.47, -11.24, 34.49], [4.29, -6.2, 33.63], [-2.82, -11.68, 32.15], [3.08, -6.58, 31.38], [-1.73, -11.12, 29.82], [4.18, -6.35, 28.79], [-3.24, -6.76, 39.35], [-3.68, -9.56, 38.55], [-4.57, -7.32, 37.0], [1.19, -2.28, 36.17], [-3.24, -6.77, 34.49], [-3.68, -9.56, 33.63], [-4.69, -7.33, 32.06], [1.16, -2.27, 31.0], [-3.16, -6.9, 28.81], [-3.66, -9.64, 28.53], [1.18, -10.12, 39.35], [0.75, -12.91, 38.55], [-0.14, -10.67, 37.0], [-0.58, -13.47, 36.17], [1.19, -10.12, 34.49], [0.75, -12.92, 33.63], [-0.08, -10.69, 32.02], [-0.55, -13.32, 31.07], [1.14, -10.51, 29.52], [0.65, -13.09, 28.39], [-0.59, -5.64, 39.35], [-1.03, -8.44, 38.55], [-1.91, -6.2, 37.0], [-2.35, -8.99, 36.17], [-0.58, -5.65, 34.49], [-1.02, -8.44, 33.63], [-1.91, -6.15, 32.08], [-2.52, -8.69, 30.94], [-0.78, -5.83, 29.57], [-0.73, -8.56, 28.52], [3.84, -9.0, 39.35], [-2.8, -3.96, 38.55], [2.52, -9.56, 37.0], [2.08, -12.35, 36.17], [3.85, -9.0, 34.49], [-2.79, -3.97, 33.63], [2.53, -9.69, 31.81], [2.2, -12.74, 30.73], [4.31, -9.18, 29.03], [-2.8, -4.01, 28.31]], "relaxed_positions_A": [[-2.07, -5.39, 6.73], [-0.0, -4.12, 6.85], [4.12, -9.84, 7.18], [-2.08, -7.73, 7.3], [-0.01, -6.6, 8.2], [0.0, -3.77, 9.36], [4.13, -10.34, 10.08], [-0.0, -0.36, 10.32], [-0.0, -6.04, 10.61], [-2.07, -4.8, 11.27], [4.13, -9.93, 12.56], [0.0, -0.87, 13.27], [0.0, -6.55, 13.51], [-2.07, -4.4, 13.75], [0.0, -3.17, 14.45], [0.0, -0.46, 15.75], [0.0, -7.06, 16.46], [-2.07, -4.91, 16.69], [0.0, -2.76, 16.93], [4.13, -9.36, 17.64], [0.0, -6.65, 18.93], [-2.07, -5.42, 19.64], [0.0, -3.27, 19.88], [4.13, -8.95, 20.11], [-2.07, -7.72, 20.82], [-2.07, -5.02, 22.11], [-0.03, -3.8, 22.82], [4.14, -9.48, 23.12], [-2.09, -7.32, 23.19], [-0.18, -6.14, 24.39], [-0.18, -3.75, 25.29], [4.29, -10.09, 26.51], [-2.33, -8.12, 25.83], [1.18, -5.99, 27.88], [-1.13, -5.64, 26.86], [2.06, -5.39, 6.73], [-2.07, -11.95, 6.85], [-4.14, -9.84, 7.18], [2.06, -7.73, 7.3], [4.13, -6.6, 8.2], [-2.07, -11.6, 9.36], [-4.14, -10.34, 10.08], [-2.07, -8.19, 10.32], [4.13, -6.04, 10.61], [2.07, -4.8, 11.27], [-4.13, -9.93, 12.56], [-2.07, -8.7, 13.27], [4.13, -6.55, 13.51], [2.07, -4.4, 13.75], [-2.07, -11.0, 14.45], [-2.07, -8.29, 15.75], [4.13, -7.06, 16.46], [2.07, -4.91, 16.69], [-2.07, -10.59, 16.93], [-4.13, -9.36, 17.64], [4.13, -6.65, 18.93], [2.07, -5.42, 19.64], [-2.07, -11.1, 19.88], [-4.13, -8.95, 20.11], [2.07, -7.72, 20.82], [2.07, -5.02, 22.11], [-2.05, -11.61, 22.76], [-4.2, -9.54, 23.01], [2.03, -7.23, 23.37], [4.2, -6.1, 23.93], [-1.94, -11.19, 25.14], [1.91, -2.46, 26.03], [2.39, -7.88, 26.21], [-1.45, -13.39, 26.37], [2.96, -4.21, 27.45], [-0.0, -13.22, 6.73], [2.06, -11.95, 6.85], [-0.01, -9.84, 7.18], [-0.01, -15.56, 7.3], [-4.14, -6.6, 8.2], [2.07, -11.6, 9.36], [-0.0, -10.34, 10.08], [2.06, -8.19, 10.32], [-4.14, -6.04, 10.61], [0.0, -12.63, 11.27], [0.0, -9.93, 12.56], [2.07, -8.7, 13.27], [-4.13, -6.55, 13.51], [0.0, -12.23, 13.75], [2.07, -11.0, 14.45], [2.07, -8.29, 15.75], [-4.13, -7.06, 16.46], [0.0, -12.74, 16.69], [2.07, -10.59, 16.93], [0.0, -9.36, 17.64], [-4.13, -6.65, 18.93], [0.0, -13.25, 19.64], [2.07, -11.1, 19.88], [0.0, -8.95, 20.11], [0.0, -15.55, 20.82], [0.0, -12.85, 22.11], [2.08, -11.62, 22.96], [0.04, -9.42, 23.0], [0.03, -15.19, 23.31], [-4.13, -6.07, 24.01], [2.09, -11.18, 25.61], [0.09, -9.62, 25.87], [-6.02, -7.93, 26.36], [-3.88, -5.7, 26.53], [-0.84, -11.05, 27.52], [2.1, -4.49, 39.4], [1.66, -7.28, 38.6], [0.77, -5.04, 37.05], [0.33, -7.84, 36.22], [2.11, -4.49, 34.55], [1.66, -7.28, 33.69], [0.73, -5.06, 32.1], [0.18, -7.9, 31.26], [1.98, -4.59, 29.87], [1.92, -7.81, 29.52], [-5.87, -7.84, 39.4], [-0.11, -2.81, 38.6], [5.2, -8.4, 37.05], [-1.44, -3.36, 36.22], [-5.86, -7.85, 34.55], [-0.11, -2.81, 33.69], [5.11, -8.45, 31.92], [-1.29, -3.42, 30.83], [-5.8, -7.74, 29.67], [0.07, -3.36, 28.08], [-1.44, -11.2, 39.4], [4.32, -6.16, 38.6], [-2.77, -11.75, 37.05], [2.99, -6.72, 36.22], [-1.44, -11.2, 34.55], [4.32, -6.17, 33.69], [-2.77, -11.65, 32.18], [3.12, -6.54, 31.39], [-1.67, -11.2, 29.85], [4.21, -6.32, 28.79], [-3.21, -6.72, 39.4], [-3.65, -9.52, 38.6], [-4.54, -7.28, 37.05], [1.22, -2.24, 36.22], [-3.21, -6.73, 34.55], [-3.65, -9.52, 33.69], [-4.65, -7.31, 32.08], [1.21, -2.22, 31.12], [-3.16, -6.88, 28.87], [-3.62, -9.61, 28.59], [1.21, -10.08, 39.4], [0.78, -12.87, 38.6], [-0.11, -10.63, 37.05], [-0.55, -13.43, 36.22], [1.22, -10.08, 34.55], [0.78, -12.88, 33.69], [-0.08, -10.64, 32.06], [-0.57, -13.35, 31.2], [1.11, -10.46, 29.52], [0.67, -13.14, 28.48], [-0.56, -5.6, 39.4], [-1.0, -8.4, 38.6], [-1.88, -6.16, 37.05], [-2.32, -8.95, 36.22], [-0.55, -5.61, 34.55], [-0.99, -8.4, 33.69], [-1.9, -6.1, 32.1], [-2.43, -8.73, 30.99], [-0.73, -5.82, 29.6], [-0.81, -8.57, 28.56], [3.87, -8.96, 39.4], [-2.77, -3.92, 38.6], [2.55, -9.52, 37.05], [2.11, -12.31, 36.22], [3.88, -8.96, 34.55], [-2.76, -3.93, 33.69], [2.59, -9.75, 31.7], [2.16, -12.68, 30.81], [4.26, -9.14, 29.11], [-2.81, -3.96, 28.44]], "largest_force_eV_per_A": 0.051}, "notes_on_the_results": {"warnings": ["The joined cell has rearranged, moving an atom of As in CaZn₂As₂ by 1.9 Å, and another search could end elsewhere.", "The crystals have begun to react or mix, and the values include that. These atoms have lost at least half of their shortest bonds to their own crystal, and are bonded to the other: 1 As of CaZn₂As₂ (from Zn to Ti)."]}, "run_times": ["structure search with the learned potential PET-MAD and D3 (175 atoms): 377 s on 16 vCPUs (AMD EPYC).", "r²SCAN+rVV10 potentials and edges of a bulk crystal in our DFT code (5 atoms): 8 s on 16 vCPUs (Intel Xeon).", "HSE06 band edges of a bulk crystal in our DFT code (5 atoms): 12 s on 16 vCPUs (Intel Xeon).", "r²SCAN+rVV10 relaxation of a slab in our DFT code, 3 runs (70 to 175 atoms): 65 to 720 s each on 16 vCPUs (AMD EPYC).", "r²SCAN+rVV10 single point of a slab in our DFT code (175 atoms): 446 s on 60 vCPUs (Intel Xeon).", "r²SCAN+rVV10 single point of a slab in our DFT code, 2 runs (70 to 105 atoms): 35 to 185 s each on 16 vCPUs (AMD EPYC)."]}